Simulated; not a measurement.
{"material": "amorphous Si₅₅Y₄₅ oxynitride with 12% N", "family": "silicate, aluminate and oxynitride glasses", "design": {"Al": 0, "Mg": 0, "Sr": 0, "La": 0, "Y": 45, "Sc": 0, "Ta": 0, "Ti": 0, "nitrogen": 12}, "nominal_atomic_percent": {"Si": 20.56, "Y": 16.82, "O": 55.1, "N": 7.51}, "method": "One small cell of this glass, which a learned potential quenched from the melt. r²SCAN in the DFT code relaxed the atoms without spin, in a cell whose volume the potential had set, and HSE06 was run on the result. A gap lies between a cell's highest filled and lowest empty levels at Γ, so tail and defect states count. The formation energy is from the elements' crystals and O₂ and N₂ molecules, with no correction. The quench is many orders of magnitude faster than any real melt's, and the glass has no hydrogen or pores, so a deposited film may be denser or lighter. This composition may crystallise, unmix or lose nitrogen when it is really melted.", "check_against_measurements": "None of these values has been checked against measurements.", "atoms_in_the_cell": {"N": 6, "O": 46, "Si": 17, "Y": 14}, "shows_crystalline_order": false, "formation_energy_ev_per_atom": -3.089, "r2scan_gap_ev": 4.194, "hse06_gap_ev": 5.156, "relaxation": {"converged": true, "steps": 8, "energy_change_ev": -0.125, "largest_force_left_ev_per_angstrom": 0.041}, "structure_from_the_learned_potential": {"cubic_cell_side_angstrom": 10.351, "positions_angstrom": {"N": [[2.008, 0.487, 0.116], [9.355, 4.379, 7.779], [5.061, 6.119, 3.184], [5.885, 5.058, 8.435], [9.949, 5.95, 10.11], [1.485, 7.981, 9.918]], "O": [[7.325, 10.047, 7.003], [9.942, 7.075, 7.595], [4.254, 6.913, 6.982], [5.463, 9.178, 2.957], [0.029, 8.853, 4.514], [7.156, 4.084, 3.46], [3.682, 8.877, 0.919], [8.409, 6.852, 4.898], [8.074, 1.99, 8.252], [7.233, 5.441, 0.458], [1.451, 6.775, 5.216], [8.924, 3.45, 0.011], [4.166, 1.68, 1.045], [5.768, 0.635, 9.582], [4.619, 5.364, 0.502], [1.77, 9.146, 6.427], [3.278, 3.607, 5.938], [6.866, 7.141, 6.996], [1.391, 6.271, 1.846], [1.451, 5.342, 7.967], [5.462, 7.715, 9.17], [3.254, 2.276, 8.791], [0.238, 2.134, 8.993], [6.554, 1.075, 1.743], [2.03, 3.667, 3.757], [4.569, 3.542, 3.483], [5.271, 1.529, 6.672], [6.012, 3.129, 10.336], [4.799, 9.583, 5.772], [1.186, 0.77, 2.867], [9.328, 10.322, 0.656], [9.857, 7.924, 1.681], [1.098, 1.968, 5.975], [3.171, 9.438, 8.574], [9.173, 4.984, 2.16], [8.181, 9.756, 2.992], [5.815, 4.693, 5.529], [2.78, 8.657, 3.991], [8.461, 1.861, 5.656], [6.314, 0.844, 4.29], [9.751, 0.073, 7.028], [9.565, 4.478, 4.625], [7.38, 8.41, 0.95], [3.732, 1.358, 4.463], [9.303, 2.423, 2.909], [2.084, 3.134, 0.777]], "Si": [[10.245, 5.696, 8.415], [8.753, 3.853, 3.335], [6.625, 10.329, 2.955], [2.579, 9.261, 10.117], [5.725, 1.601, 0.47], [9.256, 2.998, 8.768], [5.691, 4.725, 3.892], [5.08, 0.737, 5.305], [8.689, 9.131, 1.475], [8.798, 4.997, 0.555], [1.532, 8.426, 5.009], [8.346, 0.975, 6.986], [5.91, 4.736, 10.097], [3.332, 2.996, 4.439], [0.592, 7.089, 0.652], [5.603, 6.66, 7.936], [2.878, 1.946, 10.335]], "Y": [[2.193, 7.44, 7.757], [3.033, 4.797, 1.978], [5.484, 7.516, 1.18], [1.035, 4.093, 6.007], [7.828, 5.189, 6.195], [4.662, 7.646, 4.755], [0.16, 1.669, 1.079], [10.133, 0.939, 4.494], [10.1, 6.643, 3.621], [5.379, 9.692, 8.026], [1.457, 0.75, 7.744], [3.104, 10.344, 2.529], [8.73, 8.392, 6.393], [4.708, 3.375, 7.504]]}}, "structure_relaxed_by_dft": {"cubic_cell_side_angstrom": 10.351, "positions_angstrom": {"N": [[2.009, 0.487, 0.16], [9.385, 4.37, 7.779], [5.114, 6.174, 3.18], [5.888, 5.044, 8.423], [9.976, 5.933, 10.119], [1.471, 7.994, 9.919]], "O": [[7.325, 10.06, 7.011], [10.023, 7.059, 7.615], [4.284, 6.934, 6.965], [5.459, 9.197, 2.941], [0.021, 8.835, 4.55], [7.188, 4.135, 3.553], [3.654, 8.867, 0.935], [8.412, 6.857, 4.947], [8.092, 1.978, 8.253], [7.25, 5.412, 0.441], [1.449, 6.754, 5.197], [8.947, 3.428, 10.35], [4.153, 1.749, 1.046], [5.734, 0.591, 9.628], [4.627, 5.313, 0.496], [1.789, 9.118, 6.434], [3.273, 3.663, 5.899], [6.898, 7.14, 7.047], [1.407, 6.294, 1.848], [1.497, 5.321, 7.992], [5.423, 7.688, 9.186], [3.232, 2.265, 8.79], [0.246, 2.099, 8.974], [6.547, 1.084, 1.745], [2.049, 3.618, 3.703], [4.581, 3.589, 3.476], [5.292, 1.588, 6.655], [6.051, 3.104, 10.292], [4.79, 9.609, 5.788], [1.144, 0.742, 2.865], [9.302, 10.293, 0.593], [9.852, 7.931, 1.687], [1.112, 1.985, 5.991], [3.174, 9.434, 8.594], [9.183, 4.952, 2.154], [8.173, 9.751, 2.949], [5.772, 4.758, 5.541], [2.741, 8.67, 3.976], [8.442, 1.911, 5.66], [6.342, 0.839, 4.297], [9.747, 0.096, 6.946], [9.596, 4.492, 4.62], [7.378, 8.366, 0.908], [3.746, 1.383, 4.454], [9.28, 2.402, 2.931], [2.033, 3.145, 0.738]], "Si": [[10.286, 5.669, 8.428], [8.766, 3.842, 3.351], [6.629, 10.34, 2.948], [2.57, 9.27, 10.127], [5.705, 1.604, 0.474], [9.271, 2.979, 8.758], [5.687, 4.772, 3.902], [5.089, 0.759, 5.307], [8.666, 9.12, 1.433], [8.817, 4.972, 0.549], [1.522, 8.402, 5.018], [8.332, 0.992, 6.965], [5.926, 4.713, 10.085], [3.356, 3.013, 4.42], [0.589, 7.095, 0.661], [5.612, 6.655, 7.945], [2.851, 1.956, 10.336]], "Y": [[2.213, 7.434, 7.783], [2.995, 4.767, 1.932], [5.463, 7.523, 1.186], [1.047, 4.111, 5.999], [7.813, 5.156, 6.184], [4.637, 7.666, 4.749], [0.125, 1.632, 1.074], [10.125, 0.929, 4.535], [10.059, 6.665, 3.634], [5.385, 9.675, 8.042], [1.442, 0.727, 7.741], [3.077, 0.008, 2.513], [8.749, 8.38, 6.476], [4.645, 3.398, 7.508]]}}, "run_times": ["a learned potential's quench at 7 K/ps in LAMMPS, 4 melts to a run, 4 runs (396 to 401 atoms): 3,582 to 3,708 s each on 4 vCPUs (AMD EPYC).", "a learned potential's quench of 6 small cells in LAMMPS (80 atoms): 224 s on 4 vCPUs (AMD EPYC).", "r²SCAN relaxation, 6 runs (80 to 83 atoms): 24 to 101 s each on 16 vCPUs (AMD EPYC, Intel Xeon).", "r²SCAN single point, 6 runs (80 to 83 atoms): 5 to 14 s each on 16 vCPUs (AMD EPYC, Intel Xeon).", "HSE06 single point, 6 runs (80 to 83 atoms): 19 to 41 s each on 16 vCPUs (AMD EPYC, Intel Xeon)."]}